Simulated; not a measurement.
{"material": "Fm-3m Ag(111) on R3m GeTe(11-20)", "family": "metals on semiconductors and insulators", "design": {"substrate": "GeTe", "film": "Ag", "fit": 1}, "method": "One abrupt interface between two stoichiometric slabs in vacuum, at 0 K, with the film strained to the substrate. Indices are on the axes of each space group's standard setting. Each crystal was relaxed beforehand in r²SCAN+rVV10 in VASP. The learned potential PET-MAD ranked its faces and endings, and with D3 chose the arrangement, and but for magnetic metals and some other magnets set the film's thinning and inner displacements and each slab's far face, which DFT holds as they are. r²SCAN+rVV10 in our DFT code (PAW, 480 eV, dipole correction) relaxed up to 6 Å on each side of the interface, and the same atoms of each slab alone, for up to three pairs of endings. The values are those of the pair with the highest work of separation less the cost of its two cuts, which is the potential's less what the bare slabs gain in DFT. Band edges are those of the unstrained bulk crystals in HSE06, plus any spin–orbit shift, lined up by the atoms' potentials in each slab's middle, and followed to the interface along any field there. The spin–orbit shifts of GeTe are HSE06's own, on that build. They're how far the whole zone's edges move, against the mean potential, when the coupling is turned on.", "check_against_measurements": {"summary": "The barriers were compared with published measurements on 249 pairs, whatever face was measured and with a pair's two barriers related by its measured gap, and were 0.45 eV off for electrons and 0.53 for holes (root mean square), with the largest misses on wide gaps. Their differences between two substrates under one metal beat predicting none, though for electrons only narrowly without the gaps of over 5 eV, but those between two metals on one substrate didn't: they were 0.44 eV off against 0.38, though 70% of those measured at 0.2 eV or more had the right sign. The works were compared with those of 62 pairs, mostly from liquid drops on ceramics or glass and then raised by 28% (the median by which the solid metals' calculated surface energies exceed their liquids' measured surface tensions), and were 0.76 J/m² too high on average, most of all on nitrides, SiC and diamond, and their differences were worse than predicting none (1.04 against 0.54 J/m²). The dipole is unchecked. Where two metals' barriers were calculated to differ by 0.65 eV or more, the measured difference was typically a third of that, so a ranking of metals is the calculation's, and may not hold in real contacts. The 25 electron barriers that were calculated at 0.6 eV or less, with 1.5 eV or more for holes, were 0.5 eV too low on average. About a fifth of the library was added after this comparison: most of its magnets, ordered alloys and semimetals, every crystal of over 24 atoms, and those with Pr, Nd or a noble gas. Eleven electron barriers with those metals, seven of them Cr's, were then 0.77 eV off, or 0.43 without Cr on BN, which was 2.2 eV too low. Three more were stopped unfinished.", "properties": {"electron barrier": {"bar": "missed, with an error in a change of substrate of 0.63 eV, against a bar of 0.40 and 1.31 for predicting no change", "least_change_taken_as_resolved": "0.65 eV"}, "hole barrier": {"bar": "missed, with an error in a change of substrate of 0.80 eV, against a bar of 0.40 and 1.71 for predicting no change", "least_change_taken_as_resolved": "0.8 eV"}}, "failed": {"a barrier's change between two metals on one substrate": "an error of 0.44 eV, against a bar of 0.40 and 0.38 for predicting no change", "work of separation": "an error in a change of 1.04 J/m², against a bar of 0.45 and 0.54 for predicting no change"}}, "known_limit": "Against measurements of liquid metals on crystals with a gap, this method's works of separation did worse than predicting no change. They are those of ideal, clean faces, and can be many times the measured ones, above all on diamond, SiC and nitrides. Our DFT code often warns that a k-mesh, which is shifted off Γ, lacks the crystal's symmetry. For 107 bulk crystals with that warning, the HSE06 gaps were within 0.1 eV of VASP's. Its effect on the slabs is untested.", "warnings": ["Nothing tests how far the two crystals would react in time, or whether this interface could be grown. Other faces, endings or oxygen contents can give very different values."], "caution": "Some of these results are doubtful; see the notes after them.", "substrate": {"formula": "GeTe", "space_group": "R3m", "lattice_lengths_A": [4.177, 4.177, 10.751], "face": "(11-20)", "cells_in_the_ending": 1, "outer_planes_before_relaxing": "GeTe, GeTe at 2.1 Å", "on_the_relaxed_bare_face": "each element's outermost atom lies at a depth of 0.0 Å for Te and 0.2 Å for Ge", "hse06_gap_eV": 0.6, "r2scan_rvv10_gap_without_spin_orbit_coupling_eV": 0.55, "spin_orbit_coupling_included": true, "bare_ionisation_energy_eV": 4.65, "bare_electron_affinity_eV": 4.05}, "film": {"formula": "Ag", "space_group": "Fm-3m", "lattice_lengths_A": [4.083, 4.083, 4.083], "face": "(111)", "cells_in_the_ending": 1, "outer_planes_before_relaxing": "Ag, Ag at 2.4 Å", "note": "The lattice lengths are the unstrained crystal's, and the bare levels the strained film's.", "bare_work_function_eV": 4.55}, "fit": "11 cells of Ag(111) on 3 of GeTe(11-20), with [21-3] along [1-102], in 77.8 Å² and 121 atoms; the film is strained by +0.0% and −2.1% in the plane and +0.9% along its normal", "values": {"electron_barrier_eV": 0.47, "hole_barrier_eV": 0.13, "work_of_separation_J_per_m2": 1.09, "shortest_distance_across_A": 2.58, "interface_dipole_eV": 0.03}, "standard_errors": {}, "definitions": {"electron_barrier_eV": "The substrate's conduction edge less the Fermi level.", "hole_barrier_eV": "The Fermi level less the substrate's valence edge.", "work_of_separation_J_per_m2": "The energy to part the interface into two relaxed slabs, with the film still strained.", "shortest_distance_across_A": "The shortest distance between an atom of the substrate and one of the film.", "interface_dipole_eV": "How far joining raises the film's levels against the substrate's, from where a common vacuum level puts them."}, "search": ["the learned potential PET-MAD, with D3's dispersion, relaxed 32 placings, and has a work of separation of 1.11 J/m² for this one", "GeTe ends, before relaxing and in one cell of its face, in GeTe, GeTe at 2.1 Å"], "other_endings": [], "bonding": "shortest distance across 2.58 Å (Ag–Ge, the film's atom first); contacts within 1.17 times their covalent radii and 0.7 Å of both atoms' shortest: Ag–Ge 9.0 per nm² at 2.58–2.93 Å, Ag–Te 9.0 per nm² at 2.74–3.28 Å", "structure": {"cell_A": [[4.6, 6.002, 0.0], [-8.358, 6.002, 0.0], [0.0, 0.0, 46.08]], "symbols": "Ge Te Ge Te Ge Te Ge Te Ge Te Ge Te Ge Te Ge Te Ge Te Ge Te Ge Te Ge Te Ge Te Ge Te Ge Te Ge Te Ge Te Ge Te Ge Te Ge Te Ge Te Ge Te Ge Te Ge Te Ge Te Ge Te Ge Te Ge Te Ge Te Ge Te Ge Te Ge Te Ge Te Ag Ag Ag Ag Ag Ag Ag Ag Ag Ag Ag Ag Ag Ag Ag Ag Ag Ag Ag Ag Ag Ag Ag Ag Ag Ag Ag Ag Ag Ag Ag Ag Ag Ag Ag Ag Ag Ag Ag Ag Ag Ag Ag Ag Ag Ag Ag Ag Ag Ag Ag Ag Ag Ag Ag", "substrate_atoms": 66, "positions_from_the_learned_potential_A": [[-4.34, 6.07, 6.89], [0.07, 8.76, 6.62], [-1.96, 8.94, 8.5], [-6.56, 5.78, 8.7], [-4.13, 6.08, 10.97], [0.1, 8.8, 10.89], [-1.76, 8.99, 12.95], [-6.51, 5.79, 12.95], [-4.06, 5.99, 15.04], [0.11, 8.8, 15.04], [-1.76, 8.99, 17.13], [-6.51, 5.79, 17.13], [-4.06, 5.99, 19.22], [0.11, 8.8, 19.22], [-1.76, 8.99, 21.31], [-6.51, 5.79, 21.31], [-4.07, 6.01, 23.43], [0.14, 8.81, 23.39], [-1.9, 8.98, 25.5], [-6.49, 5.79, 25.53], [-4.12, 6.08, 27.62], [0.1, 8.81, 27.47], [4.3, 6.07, 6.89], [-4.25, 8.76, 6.62], [2.08, 2.94, 8.5], [2.08, 5.78, 8.7], [-0.09, 0.08, 10.97], [-4.22, 8.8, 10.89], [2.28, 2.99, 12.95], [2.13, 5.79, 12.95], [4.58, 5.99, 15.04], [-4.21, 8.8, 15.04], [2.28, 2.99, 17.13], [2.13, 5.79, 17.13], [4.58, 5.99, 19.22], [-4.21, 8.8, 19.22], [2.28, 2.99, 21.31], [2.13, 5.79, 21.31], [4.56, 6.01, 23.41], [-4.21, 8.8, 23.41], [2.14, 2.97, 25.5], [2.16, 5.78, 25.56], [4.42, 6.07, 27.44], [-4.16, 8.81, 27.4], [-0.02, 6.07, 6.89], [-0.21, 2.76, 6.62], [-2.24, 2.94, 8.5], [-2.24, 5.78, 8.7], [0.19, 6.08, 10.97], [-0.18, 2.79, 10.89], [-2.04, 2.99, 12.95], [-2.19, 5.79, 12.95], [0.26, 5.99, 15.04], [-0.17, 2.79, 15.04], [-2.04, 2.99, 17.13], [-2.19, 5.79, 17.13], [0.26, 5.99, 19.22], [-0.17, 2.79, 19.22], [-2.04, 2.99, 21.31], [-2.19, 5.79, 21.31], [0.23, 6.03, 23.39], [-0.18, 2.8, 23.4], [-2.21, 3.01, 25.48], [-2.18, 5.8, 25.57], [0.23, 6.05, 27.65], [-0.22, 2.8, 27.45], [-2.49, 5.46, 39.46], [-0.94, 4.9, 37.07], [-2.17, 3.81, 34.7], [-2.47, 5.41, 32.31], [-0.92, 4.86, 29.9], [-4.35, 7.64, 39.46], [-2.8, 7.09, 37.07], [-4.03, 5.99, 34.7], [-4.34, 7.59, 32.35], [-2.78, 7.0, 29.92], [2.14, 3.82, 39.46], [-4.67, 9.27, 37.07], [-5.89, 8.17, 34.7], [2.16, 3.81, 32.34], [-4.66, 9.22, 30.07], [-3.4, 2.73, 39.46], [-1.86, 2.18, 37.07], [1.52, 7.08, 34.7], [-3.37, 2.7, 32.33], [-1.84, 2.13, 29.88], [-5.27, 4.91, 39.46], [-3.72, 4.36, 37.07], [-0.34, 9.27, 34.7], [-5.25, 4.86, 32.32], [-3.68, 4.33, 29.91], [-7.13, 7.1, 39.46], [-5.58, 6.54, 37.07], [-6.81, 5.45, 34.7], [-7.11, 7.06, 32.36], [-5.59, 6.47, 29.96], [-0.63, 3.28, 39.46], [0.92, 2.72, 37.07], [-0.31, 1.63, 34.7], [-0.62, 3.24, 32.33], [0.97, 2.68, 30.03], [0.28, 6.0, 39.46], [1.83, 5.45, 37.07], [0.6, 4.36, 34.7], [0.3, 5.96, 32.34], [1.86, 5.43, 29.86], [-1.58, 8.19, 39.46], [-0.03, 7.63, 37.07], [-1.26, 6.54, 34.7], [-1.58, 8.15, 32.33], [-0.01, 7.57, 30.07], [-3.44, 10.37, 39.46], [-1.89, 9.81, 37.07], [-3.12, 8.72, 34.7], [-3.41, 10.33, 32.35], [-1.87, 9.74, 29.88], [3.06, 6.55, 39.46], [-3.75, 12.0, 37.07], [3.38, 4.9, 34.7], [3.07, 6.52, 32.3], [-3.71, 11.92, 30.01]], "relaxed_positions_A": [[-4.34, 6.07, 6.89], [0.07, 8.76, 6.62], [-1.96, 8.94, 8.5], [-6.56, 5.78, 8.7], [-4.13, 6.08, 10.97], [0.1, 8.8, 10.89], [-1.76, 8.99, 12.95], [-6.51, 5.79, 12.95], [-4.06, 5.99, 15.04], [0.11, 8.8, 15.04], [-1.76, 8.99, 17.13], [-6.51, 5.79, 17.13], [-4.06, 5.99, 19.22], [0.11, 8.8, 19.22], [-1.76, 8.99, 21.31], [-6.51, 5.79, 21.31], [-4.07, 6.01, 23.42], [0.12, 8.79, 23.36], [-1.9, 9.0, 25.48], [-6.49, 5.8, 25.52], [-4.13, 6.06, 27.59], [0.09, 8.82, 27.47], [4.3, 6.07, 6.89], [-4.25, 8.76, 6.62], [2.08, 2.94, 8.5], [2.08, 5.78, 8.7], [-0.09, 0.08, 10.97], [-4.22, 8.8, 10.89], [2.28, 2.99, 12.95], [2.13, 5.79, 12.95], [4.58, 5.99, 15.04], [-4.21, 8.8, 15.04], [2.28, 2.99, 17.13], [2.13, 5.79, 17.13], [4.58, 5.99, 19.22], [-4.21, 8.8, 19.22], [2.28, 2.99, 21.31], [2.13, 5.79, 21.31], [4.57, 6.02, 23.41], [-4.21, 8.8, 23.38], [2.17, 2.99, 25.49], [2.18, 5.8, 25.55], [4.43, 6.1, 27.44], [-4.16, 8.78, 27.41], [-0.02, 6.07, 6.89], [-0.21, 2.76, 6.62], [-2.24, 2.94, 8.5], [-2.24, 5.78, 8.7], [0.19, 6.08, 10.97], [-0.18, 2.79, 10.89], [-2.04, 2.99, 12.95], [-2.19, 5.79, 12.95], [0.26, 5.99, 15.04], [-0.17, 2.79, 15.04], [-2.04, 2.99, 17.13], [-2.19, 5.79, 17.13], [0.26, 5.99, 19.22], [-0.17, 2.79, 19.22], [-2.04, 2.99, 21.31], [-2.19, 5.79, 21.31], [0.24, 6.03, 23.39], [-0.17, 2.8, 23.38], [-2.2, 3.03, 25.46], [-2.17, 5.81, 25.55], [0.21, 6.06, 27.63], [-0.23, 2.81, 27.45], [-2.48, 5.47, 39.44], [-0.94, 4.92, 37.06], [-2.16, 3.82, 34.68], [-2.47, 5.42, 32.3], [-0.92, 4.86, 29.91], [-4.35, 7.65, 39.44], [-2.8, 7.1, 37.06], [-4.02, 6.01, 34.68], [-4.34, 7.59, 32.34], [-2.77, 7.0, 29.9], [2.15, 3.84, 39.44], [-4.66, 9.28, 37.06], [-5.89, 8.19, 34.68], [2.15, 3.8, 32.33], [-4.66, 9.21, 30.06], [-3.4, 2.74, 39.44], [-1.85, 2.19, 37.06], [1.52, 7.1, 34.68], [-3.38, 2.71, 32.31], [-1.83, 2.13, 29.9], [-5.26, 4.93, 39.44], [-3.71, 4.37, 37.06], [-0.34, 9.28, 34.68], [-5.25, 4.86, 32.31], [-3.68, 4.34, 29.91], [-7.12, 7.11, 39.44], [-5.57, 6.55, 37.06], [-6.8, 5.46, 34.68], [-7.11, 7.07, 32.34], [-5.6, 6.46, 29.95], [-0.62, 3.29, 39.44], [0.92, 2.73, 37.06], [-0.3, 1.64, 34.68], [-0.62, 3.24, 32.32], [0.97, 2.67, 30.02], [0.29, 6.02, 39.44], [1.84, 5.46, 37.06], [0.61, 4.37, 34.68], [0.3, 5.96, 32.33], [1.87, 5.43, 29.86], [-1.57, 8.2, 39.44], [-0.02, 7.65, 37.06], [-1.25, 6.55, 34.68], [-1.58, 8.15, 32.32], [-0.01, 7.56, 30.05], [-3.43, 10.38, 39.44], [-1.88, 9.83, 37.06], [-3.11, 8.73, 34.68], [-3.42, 10.33, 32.34], [-1.87, 9.74, 29.9], [3.06, 6.56, 39.44], [-3.75, 12.01, 37.06], [3.39, 4.91, 34.68], [3.07, 6.52, 32.3], [-3.71, 11.91, 30.01]], "largest_force_eV_per_A": 0.03}, "notes_on_the_results": {"warnings": ["The comparison with measurements had no search of the whole zone, and took every spin–orbit shift from r²SCAN, so it doesn't test how the edges of GeTe are found here."]}, "run_times": ["structure search with the learned potential PET-MAD and D3 (121 atoms): 186 s on 16 vCPUs (AMD EPYC).", "r²SCAN+rVV10 potentials and edges of a bulk crystal in our DFT code (2 atoms): 11 s on 16 vCPUs (AMD EPYC).", "HSE06 band edges of a bulk crystal in our DFT code (2 atoms): 11 s on 16 vCPUs (AMD EPYC).", "r²SCAN+rVV10 relaxation of a slab in our DFT code, 3 runs (55 to 121 atoms): 38 to 238 s each on 16 vCPUs (AMD EPYC).", "r²SCAN+rVV10 single point of a slab in our DFT code, 3 runs (55 to 121 atoms): 50 to 435 s each on 16 vCPUs (AMD EPYC).", "HSE06 band edges of GeTe, at listed points and over the zone, in our DFT code (2 atoms): 11 s on 16 vCPUs (AMD EPYC).", "HSE06 band edges of GeTe over the zone, without and with spin–orbit coupling, each started from r²SCAN, in our DFT code (2 atoms): 110 s on 16 vCPUs (Intel Xeon)."]}